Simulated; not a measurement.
{"formula": "SrIrIn", "space_group": "C2/m", "property": "orbital make-up of the electronic states", "method": {"name": "r²SCAN, with Löwdin's projections of the states", "program": "our DFT code", "known_error": "In our tests on 61 crystals, our DFT code and VASP agreed within 0.05 eV on a centre and 1 point on a share nine times in ten, but another choice of orbitals often changes a share by 10 to 60% of itself, and typically moves a centre by 0.1 eV, or by 0.3 for an early metal's d and 0.7 for a metal's p."}, "notes": ["Our DFT code projects the states on free atoms' orbitals, made orthogonal by Löwdin's method, and our own script averages over energy, so counts and shares are approximate.", "A shell's centre is the mean energy of the middle 80% of its filled states, over all its element's atoms, and its marks are the means around their 10% and 90% points. Its count includes its share of the bonds, so a formally empty shell has one too.", "Energies are from the Fermi level, and states are counted down to −12 eV, or −17 for In 5s and In 5p. A shell may have gaps between its marks, so its centre is a mean and needn't be a level. Weight in a distant band can pull a mark far out, and the centre too.", "Densities of states are of both spins, and are converged to about 5%, except beside narrow peaks and in dips. Those at the Fermi level are averaged over about 0.1 eV, so beside a steep edge they take in its tail.", "The rest of the states lies in shells that aren't named, such as most elements' outer s, or in no orbital, as between the atoms. Most metals' empty p shells aren't projected on, so their neighbours' counts and shares take in part of that weight.", "The empty d shell of Sr is projected on for the shares, and not for the counts.", "The d shell of Sr is wide enough to take in part of the neighbours' states, so its weight at the Fermi level can be too high.", "These states are calculated without spin–orbit coupling, which would split In 5p and Ir 5d."], "caution": "The crystal's structure or ground state is in some doubt; see the notes after the results.", "values": {"filled_shells": {"Ir 5d": {"electrons_per_atom": 8.3, "centre_eV": -2.48, "lower_mark_eV": -4.0, "upper_mark_eV": -1.0}, "In 5s": {"electrons_per_atom": 1.4, "centre_eV": -5.65, "lower_mark_eV": -7.8, "upper_mark_eV": -2.0}, "In 5p": {"electrons_per_atom": 2.3, "centre_eV": -2.63, "lower_mark_eV": -5.7, "upper_mark_eV": -0.5}}, "states_at_the_fermi_level_per_eV_per_atom": 0.68, "mean_states_per_eV_per_atom_in_ranges_from_the_fermi_level": {"−1.5 to 0 eV": 0.62, "−0.3 to 0 eV": 0.51, "0 to 0.3 eV": 0.67, "0 to 1.5 eV": 0.6}, "shares_at_the_fermi_level_percent": {"Ir 5d": 36, "In 5p": 28, "Sr 4d": 20, "In 5s": 3, "the rest": 13}, "states_at_the_fermi_level_per_eV_per_atom_of_its_element": {"Sr 4d": 0.4, "Ir 5d": 0.74, "In 5s": 0.061, "In 5p": 0.57}}, "structure": {"cell": {"a": 11.387, "b": 4.446, "c": 7.675, "beta": 129.36}, "sites": [["Sr", "4i", 0.0726, 0, 0.3209], ["Ir", "4i", 0.369, 0, 0.3213], ["In", "4i", 0.3052, 0, 0.9052]], "relaxed_in": "r²SCAN", "starting_structure": "a guess, made by putting other elements into another crystal's structure, and relaxing or resizing it with learned potentials"}, "ground_state": {"method": "r²SCAN", "program": "our DFT code", "energy_above_hull_meV_per_atom": 13, "magnetic_order": "none"}, "notes_on_the_results": {"notes": ["Within 1.5 eV of the Fermi level the density of states, per eV and atom and averaged over about 0.1 eV, is highest (1.15) at −1.40 eV. Within 1.5 eV of the Fermi level it is lowest (0.31) at −0.40 eV.", "The remaining notes are on the crystal's structure and ground state.", "Learned potentials relaxed some other structures of this formula and put them higher, and DFT didn't calculate them, so one may still be lower."]}, "run_times": {"this_property": ["Our DFT code, r²SCAN single point with density of states, 2 runs (6 atoms, 9×9×9 k-mesh, 17×17×17 k-mesh for the density of states): 50 to 55 s each on 16 vCPUs (AMD EPYC).", "Of these, the runs added for the analysis of the shells (methods run: r²SCAN) used 13 vCPU-minutes.", "Of these, the runs added for the analysis of the Fermi level (methods run: r²SCAN) used 15 vCPU-minutes.", "A calculation may also rest on runs that weren't added for it."]}}